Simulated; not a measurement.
{"material": "P-6m2 MoP(10-11) on I-42d AgGaTe₂(110)", "family": "metals on semiconductors and insulators", "design": {"substrate": "AgGaTe2", "film": "MoP", "fit": 1}, "method": "One abrupt interface between two stoichiometric slabs in vacuum, at 0 K, with the film strained to the substrate. Indices are on the axes of each space group's standard setting. Each crystal was relaxed beforehand in r²SCAN+rVV10 in VASP. The learned potential PET-MAD ranked its faces and endings, and with D3 chose the arrangement, and but for magnetic metals and some other magnets set the film's thinning and inner displacements and each slab's far face, which DFT holds as they are. r²SCAN+rVV10 in our DFT code (PAW, 480 eV, dipole correction) relaxed up to 6 Å on each side of the interface, and the same atoms of each slab alone, for up to three pairs of endings. The values are those of the pair with the highest work of separation less the cost of its two cuts, which is the potential's less what the bare slabs gain in DFT. Band edges are those of the unstrained bulk crystals in HSE06, plus any spin–orbit shift from r²SCAN in VASP, lined up by the atoms' potentials in each slab's middle, and followed to the interface along any field there.", "check_against_measurements": {"summary": "The barriers were compared with published measurements on 249 pairs, whatever face was measured and with a pair's two barriers related by its measured gap, and were 0.45 eV off for electrons and 0.53 for holes (root mean square), with the largest misses on wide gaps. Their differences between two substrates under one metal beat predicting none, though for electrons only narrowly without the gaps of over 5 eV, but those between two metals on one substrate didn't: they were 0.44 eV off against 0.38, though 70% of those measured at 0.2 eV or more had the right sign. The works were compared with those of 62 pairs, mostly from liquid drops on ceramics or glass and then raised by 28% (the median by which the solid metals' calculated surface energies exceed their liquids' measured surface tensions), and were 0.76 J/m² too high on average, most of all on nitrides, SiC and diamond, and their differences were worse than predicting none (1.04 against 0.54 J/m²). The dipole is unchecked. Where two metals' barriers were calculated to differ by 0.65 eV or more, the measured difference was typically a third of that, so a ranking of metals is the calculation's, and may not hold in real contacts. The 25 electron barriers that were calculated at 0.6 eV or less, with 1.5 eV or more for holes, were 0.5 eV too low on average. About a fifth of the library was added after this comparison: most of its magnets, ordered alloys and semimetals, every crystal of over 24 atoms, and those with Pr, Nd or a noble gas. Eleven electron barriers with those metals, seven of them Cr's, were then 0.77 eV off, or 0.43 without Cr on BN, which was 2.2 eV too low. Three more were stopped unfinished.", "properties": {"electron barrier": {"bar": "missed, with an error in a change of substrate of 0.63 eV, against a bar of 0.40 and 1.31 for predicting no change", "least_change_taken_as_resolved": "0.65 eV"}, "hole barrier": {"bar": "missed, with an error in a change of substrate of 0.80 eV, against a bar of 0.40 and 1.71 for predicting no change", "least_change_taken_as_resolved": "0.8 eV"}}, "failed": {"a barrier's change between two metals on one substrate": "an error of 0.44 eV, against a bar of 0.40 and 0.38 for predicting no change", "work of separation": "an error in a change of 1.04 J/m², against a bar of 0.45 and 0.54 for predicting no change"}}, "known_limit": "Against measurements of liquid metals on crystals with a gap, this method's works of separation did worse than predicting no change. They are those of ideal, clean faces, and can be many times the measured ones, above all on diamond, SiC and nitrides. Our DFT code often warns that a k-mesh, which is shifted off Γ, lacks the crystal's symmetry. For 107 bulk crystals with that warning, the HSE06 gaps were within 0.1 eV of VASP's. Its effect on the slabs is untested.", "warnings": ["Nothing tests how far the two crystals would react in time, or whether this interface could be grown. Other faces, endings or oxygen contents can give very different values."], "caution": "Some of these results are doubtful; see the notes after them.", "substrate": {"formula": "AgGaTe2", "space_group": "I-42d", "lattice_lengths_A": [6.32, 6.32, 12.068], "face": "(110)", "cells_in_the_ending": 1, "outer_planes_before_relaxing": "AgGaTe₂, AgGaTe₂ at 2.3 Å", "on_the_relaxed_bare_face": "each element's outermost atom lies at a depth of 0.0 Å for Te, 1.2 Å for Ga and 1.2 Å for Ag", "hse06_gap_eV": 1.06, "r2scan_rvv10_gap_without_spin_orbit_coupling_eV": 0.77, "spin_orbit_coupling_included": true, "bare_ionisation_energy_eV": 5.2, "bare_electron_affinity_eV": 4.14}, "film": {"formula": "MoP", "space_group": "P-6m2", "lattice_lengths_A": [3.229, 3.229, 3.18], "face": "(10-11)", "cells_in_the_ending": 1, "outer_planes_before_relaxing": "Mo, P at 0.4 Å, Mo at 2.1 Å, P at 2.5 Å", "on_the_relaxed_bare_face": "each element's outermost atom lies at a depth of 0.0 Å for P and 0.0 Å for Mo", "note": "The lattice lengths are the unstrained crystal's, and the bare levels the strained film's.", "bare_work_function_eV": 4.39}, "fit": "8 cells of MoP(10-11) on 2 of AgGaTe₂(110), with [11-2-3] along [1-10], in 107.9 Å² and 176 atoms; the film is strained by +0.0% and −1.5% in the plane and +0.5% along its normal", "values": {"electron_barrier_eV": 0.78, "hole_barrier_eV": 0.28, "work_of_separation_J_per_m2": 1.69, "shortest_distance_across_A": 2.52, "interface_dipole_eV": -0.52}, "standard_errors": {}, "definitions": {"electron_barrier_eV": "The substrate's conduction edge less the Fermi level.", "hole_barrier_eV": "The Fermi level less the substrate's valence edge.", "work_of_separation_J_per_m2": "The energy to part the interface into two relaxed slabs, with the film still strained.", "shortest_distance_across_A": "The shortest distance between an atom of the substrate and one of the film.", "interface_dipole_eV": "How far joining raises the film's levels against the substrate's, from where a common vacuum level puts them."}, "search": ["the learned potential PET-MAD, with D3's dispersion, relaxed 32 placings, and has a work of separation of 1.71 J/m² for this one", "AgGaTe₂ ends, before relaxing and in one cell of its face, in AgGaTe₂, AgGaTe₂ at 2.3 Å", "MoP ends, before relaxing and in one cell of its face, in Mo, P at 0.4 Å, Mo at 2.1 Å, P at 2.5 Å"], "other_endings": [], "bonding": "shortest distance across 2.52 Å (P–Ga, the film's atom first); contacts within 1.17 times their covalent radii and 0.7 Å of both atoms' shortest: P–Ga 3.7 per nm² at 2.52–2.65 Å, Mo–Ga 5.6 per nm² at 2.63–3.17 Å, Mo–Te 7.4 per nm² at 2.71–2.82 Å, P–Ag 3.7 per nm² at 2.75–2.81 Å, Mo–Ag 5.6 per nm² at 2.89–3.24 Å", "structure": {"cell_A": [[5.319, 7.182, 0.0], [-9.698, 7.182, 0.0], [0.0, 0.0, 48.0]], "symbols": "Te Ag Ga Te Te Ag Ga Te Te Ag Ga Te Te Ag Ga Te Te Ag Ga Te Te Ag Ga Te Te Ag Ga Te Te Ag Ga Te Te Ag Ga Te Te Ag Ga Te Te Ag Ga Te Te Ag Ga Te Te Ag Ga Te Te Ag Ga Te Te Ag Ga Te Te Ag Ga Te Te Ag Ga Te Te Ag Ga Te Te Ag Ga Te Te Ag Ga Te P Mo P Mo P Mo P Mo P Mo P Mo P Mo P Mo P Mo P Mo P Mo P Mo P Mo P Mo P Mo P Mo P Mo P Mo P Mo P Mo P Mo P Mo P Mo P Mo P Mo P Mo P Mo P Mo P Mo P Mo P Mo P Mo P Mo P Mo P Mo P Mo P Mo P Mo P Mo P Mo P Mo P Mo P Mo P Mo P Mo P Mo P Mo P Mo", "substrate_atoms": 80, "positions_from_the_learned_potential_A": [[-1.16, 6.2, 7.38], [-6.53, 7.34, 8.61], [-1.44, 3.99, 8.53], [-5.92, 10.04, 7.99], [0.12, 2.63, 10.11], [-4.15, 14.11, 9.94], [2.58, 3.6, 10.2], [2.8, 6.22, 10.3], [-5.87, 9.81, 12.33], [-1.09, 3.59, 12.41], [-5.94, 7.18, 12.41], [-0.93, 6.35, 12.49], [2.82, 6.35, 14.56], [2.66, 3.59, 14.64], [-0.0, 0.0, 14.64], [0.07, 2.63, 14.72], [-1.02, 6.22, 16.8], [-5.94, 7.18, 16.88], [-1.09, 3.59, 16.88], [-5.78, 9.94, 16.96], [0.16, 2.76, 19.03], [-0.0, 0.0, 19.11], [2.66, 3.59, 19.11], [2.73, 6.22, 19.19], [-5.87, 9.81, 21.27], [-1.09, 3.59, 21.35], [-5.94, 7.18, 21.35], [-0.93, 6.35, 21.42], [2.79, 6.23, 23.46], [2.29, 3.46, 23.41], [5.27, 7.14, 23.53], [-0.23, 2.51, 23.87], [-1.02, 5.87, 25.43], [1.12, 7.5, 25.29], [-1.12, 2.21, 26.46], [-5.73, 10.45, 25.73], [0.76, 3.72, 27.58], [-8.21, 7.69, 27.92], [-5.59, 11.09, 28.3], [3.38, 7.05, 27.53], [-3.35, 13.38, 7.38], [0.98, 7.34, 8.61], [-3.63, 11.17, 8.53], [-3.73, 2.85, 7.99], [-2.06, 9.81, 10.11], [-1.96, 6.93, 9.94], [0.39, 10.78, 10.2], [-4.71, 6.22, 10.3], [1.64, 9.81, 12.33], [-3.28, 10.77, 12.41], [1.56, 7.18, 12.41], [-8.44, 6.35, 12.49], [-4.68, 6.35, 14.56], [-4.85, 3.59, 14.64], [-2.19, 7.18, 14.64], [-2.12, 9.81, 14.72], [-3.21, 13.4, 16.8], [1.56, 7.18, 16.88], [-3.28, 10.77, 16.88], [-3.59, 2.76, 16.96], [-2.02, 9.94, 19.03], [-2.19, 7.18, 19.11], [-4.85, 3.59, 19.11], [-4.78, 6.22, 19.19], [1.64, 9.81, 21.27], [-3.28, 10.77, 21.35], [1.56, 7.18, 21.35], [-8.44, 6.35, 21.42], [-4.78, 6.63, 23.65], [-4.77, 3.89, 23.49], [-2.22, 7.22, 23.59], [-1.96, 9.87, 23.59], [-8.19, 6.36, 25.51], [-5.4, 8.06, 27.08], [-3.16, 10.94, 25.66], [-3.63, 2.89, 25.93], [-2.73, 8.97, 27.53], [-2.16, 5.85, 27.9], [0.67, 9.21, 28.21], [-5.43, 5.39, 27.61], [-7.86, 8.82, 40.62], [-8.48, 6.48, 40.1], [-0.16, 0.37, 38.47], [-7.83, 8.85, 38.1], [0.49, 2.69, 36.36], [-0.15, 0.38, 36.01], [-8.15, 7.69, 34.25], [0.49, 2.69, 33.92], [-4.86, 13.6, 32.17], [-8.14, 7.68, 31.81], [0.13, 1.54, 29.99], [-0.87, 3.77, 29.82], [-2.11, 11.51, 40.62], [-2.73, 9.18, 40.1], [-4.11, 10.25, 38.47], [-2.08, 11.54, 38.1], [-3.46, 12.57, 36.36], [-4.1, 10.26, 36.01], [-2.4, 10.39, 34.26], [-3.46, 12.56, 33.92], [-4.4, 9.11, 32.16], [-2.39, 10.39, 31.82], [-3.72, 11.47, 29.9], [-4.85, 13.58, 29.79], [-5.2, 12.41, 40.62], [-5.82, 10.07, 40.1], [2.5, 3.97, 38.47], [-5.17, 12.44, 38.1], [3.14, 6.28, 36.36], [2.51, 3.97, 36.01], [-5.49, 11.28, 34.25], [3.15, 6.28, 33.92], [-7.51, 10.01, 32.17], [-5.47, 11.27, 31.81], [2.79, 5.16, 30.03], [1.79, 7.36, 29.79], [-4.77, 7.92, 40.62], [-5.39, 5.59, 40.1], [-6.77, 6.66, 38.47], [-4.74, 7.95, 38.1], [-6.12, 8.98, 36.36], [-6.76, 6.66, 36.01], [-5.05, 6.8, 34.26], [-6.12, 8.97, 33.92], [-7.07, 5.52, 32.19], [-5.05, 6.81, 31.82], [-6.41, 7.87, 29.94], [-7.52, 10.02, 29.79], [-4.34, 3.43, 40.62], [0.35, 8.28, 40.1], [-1.02, 9.35, 38.47], [-4.31, 3.46, 38.1], [-5.69, 4.49, 36.36], [-1.01, 9.36, 36.01], [0.69, 9.49, 34.25], [-5.69, 4.48, 33.92], [-1.32, 8.22, 32.16], [0.72, 9.49, 31.82], [-0.68, 10.58, 30.03], [-7.05, 5.55, 29.83], [-1.68, 7.02, 40.62], [-2.3, 4.69, 40.1], [-3.68, 5.76, 38.47], [-1.65, 7.06, 38.1], [-3.03, 8.08, 36.36], [-3.67, 5.77, 36.01], [-1.96, 5.9, 34.25], [-3.02, 8.07, 33.91], [-3.98, 4.64, 32.19], [-1.94, 5.9, 31.81], [-3.33, 6.95, 30.0], [-4.38, 9.16, 29.78], [-1.25, 2.53, 40.62], [3.44, 7.38, 40.1], [2.07, 8.45, 38.47], [-1.22, 2.57, 38.1], [-2.6, 3.59, 36.36], [2.08, 8.46, 36.01], [-1.54, 1.41, 34.26], [-2.6, 3.58, 33.92], [1.76, 7.31, 32.18], [-1.54, 1.41, 31.82], [-2.87, 2.51, 29.91], [-3.96, 4.64, 29.84], [1.41, 6.12, 40.62], [0.78, 3.79, 40.1], [-0.59, 4.86, 38.47], [1.44, 6.16, 38.1], [0.06, 7.18, 36.36], [-0.58, 4.87, 36.01], [1.12, 5.0, 34.26], [0.06, 7.18, 33.92], [-0.89, 3.72, 32.18], [1.12, 5.01, 31.82], [-0.24, 6.07, 29.89], [-1.28, 8.27, 29.76]], "relaxed_positions_A": [[-1.16, 6.2, 7.38], [-6.53, 7.34, 8.61], [-1.44, 3.99, 8.53], [-5.92, 10.04, 7.99], [0.12, 2.63, 10.11], [-4.15, 14.11, 9.94], [2.58, 3.6, 10.2], [2.8, 6.22, 10.3], [-5.87, 9.81, 12.33], [-1.09, 3.59, 12.41], [-5.94, 7.18, 12.41], [-0.93, 6.35, 12.49], [2.82, 6.35, 14.56], [2.66, 3.59, 14.64], [0.0, 0.0, 14.64], [0.07, 2.63, 14.72], [-1.02, 6.22, 16.8], [-5.94, 7.18, 16.88], [-1.09, 3.59, 16.88], [-5.78, 9.94, 16.96], [0.16, 2.76, 19.03], [0.0, 0.0, 19.11], [2.66, 3.59, 19.11], [2.73, 6.22, 19.19], [-5.87, 9.81, 21.27], [-1.09, 3.59, 21.35], [-5.94, 7.18, 21.35], [-0.93, 6.35, 21.42], [2.79, 6.2, 23.44], [2.21, 3.44, 23.35], [5.28, 7.09, 23.55], [-0.27, 2.46, 23.88], [-1.01, 5.84, 25.44], [1.16, 7.43, 25.3], [-1.23, 2.15, 26.43], [-5.78, 10.43, 25.71], [0.73, 3.56, 27.59], [-8.13, 7.76, 27.93], [-5.61, 10.98, 28.31], [3.38, 6.99, 27.57], [-3.35, 13.38, 7.38], [0.98, 7.34, 8.61], [-3.63, 11.17, 8.53], [-3.73, 2.85, 7.99], [-2.06, 9.81, 10.11], [-1.96, 6.93, 9.94], [0.39, 10.78, 10.2], [-4.71, 6.22, 10.3], [1.64, 9.81, 12.33], [-3.28, 10.77, 12.41], [1.56, 7.18, 12.41], [-8.44, 6.35, 12.49], [-4.68, 6.35, 14.56], [-4.85, 3.59, 14.64], [-2.19, 7.18, 14.64], [-2.12, 9.81, 14.72], [-3.21, 13.4, 16.8], [1.56, 7.18, 16.88], [-3.28, 10.77, 16.88], [-3.59, 2.76, 16.96], [-2.02, 9.94, 19.03], [-2.19, 7.18, 19.11], [-4.85, 3.59, 19.11], [-4.78, 6.22, 19.19], [1.64, 9.81, 21.27], [-3.28, 10.77, 21.35], [1.56, 7.18, 21.35], [-8.44, 6.35, 21.42], [-4.69, 6.55, 23.58], [-4.83, 3.82, 23.47], [-2.14, 7.22, 23.61], [-2.01, 9.86, 23.61], [-8.22, 6.3, 25.55], [-5.37, 7.73, 26.12], [-3.2, 10.85, 25.7], [-3.73, 2.85, 25.93], [-2.88, 8.89, 27.61], [-2.1, 5.79, 27.94], [0.65, 9.24, 28.25], [-5.45, 5.43, 27.71], [-7.85, 8.89, 40.7], [-8.48, 6.56, 40.19], [-0.15, 0.45, 38.55], [-7.82, 8.92, 38.19], [0.49, 2.76, 36.45], [-0.14, 0.45, 36.09], [-8.14, 7.74, 34.34], [0.5, 2.74, 34.0], [-4.86, 13.62, 32.25], [-8.14, 7.72, 31.89], [0.13, 1.58, 30.08], [-0.89, 3.8, 29.89], [-2.1, 11.58, 40.7], [-2.73, 9.25, 40.19], [-4.1, 10.32, 38.55], [-2.07, 11.62, 38.19], [-3.46, 12.64, 36.45], [-4.09, 10.33, 36.09], [-2.39, 10.44, 34.32], [-3.46, 12.61, 34.0], [-4.41, 9.13, 32.27], [-2.4, 10.41, 31.88], [-3.73, 11.51, 29.92], [-4.81, 13.62, 29.85], [-5.19, 12.48, 40.7], [-5.82, 10.15, 40.19], [2.51, 4.04, 38.55], [-5.16, 12.51, 38.19], [3.15, 6.36, 36.45], [2.52, 4.04, 36.09], [-5.48, 11.33, 34.32], [3.15, 6.33, 33.99], [-7.51, 10.03, 32.27], [-5.47, 11.29, 31.86], [2.81, 5.19, 30.08], [1.8, 7.39, 29.84], [-4.76, 7.99, 40.7], [-5.39, 5.66, 40.19], [-6.76, 6.73, 38.55], [-4.73, 8.03, 38.19], [-6.12, 9.05, 36.45], [-6.75, 6.74, 36.09], [-5.05, 6.84, 34.34], [-6.11, 9.02, 34.01], [-7.08, 5.53, 32.26], [-5.05, 6.83, 31.89], [-6.42, 7.9, 30.07], [-7.51, 10.05, 29.87], [-4.33, 3.5, 40.7], [0.36, 8.35, 40.19], [-1.01, 9.42, 38.55], [-4.3, 3.54, 38.19], [-5.69, 4.56, 36.45], [-1.0, 9.43, 36.09], [0.7, 9.54, 34.32], [-5.68, 4.53, 34.0], [-1.32, 8.25, 32.24], [0.72, 9.51, 31.86], [-0.68, 10.62, 30.08], [-7.07, 5.61, 29.88], [-1.67, 7.09, 40.7], [-2.3, 4.76, 40.19], [-3.67, 5.83, 38.55], [-1.64, 7.13, 38.19], [-3.03, 8.15, 36.45], [-3.66, 5.84, 36.09], [-1.96, 5.95, 34.33], [-3.02, 8.12, 33.99], [-3.98, 4.65, 32.26], [-1.93, 5.93, 31.88], [-3.34, 7.0, 30.08], [-4.38, 9.2, 29.89], [-1.24, 2.6, 40.7], [3.45, 7.45, 40.19], [2.08, 8.53, 38.55], [-1.21, 2.64, 38.19], [-2.6, 3.66, 36.45], [2.09, 8.53, 36.09], [-1.54, 1.45, 34.33], [-2.59, 3.63, 34.0], [1.76, 7.33, 32.24], [-1.55, 1.43, 31.89], [-2.87, 2.54, 29.95], [-3.93, 4.68, 29.88], [1.42, 6.2, 40.7], [0.79, 3.86, 40.19], [-0.58, 4.94, 38.55], [1.45, 6.23, 38.19], [0.06, 7.25, 36.45], [-0.57, 4.94, 36.09], [1.12, 5.05, 34.33], [0.07, 7.23, 34.0], [-0.9, 3.74, 32.26], [1.12, 5.03, 31.88], [-0.23, 6.1, 30.01], [-1.27, 8.3, 29.82]], "largest_force_eV_per_A": 0.04}, "notes_on_the_results": {"warnings": ["The joined cell has rearranged, moving an atom of Ag in AgGaTe₂ by 1.7 Å, and another search could end elsewhere.", "The crystals have begun to react or mix, and the values include that. These atoms have lost at least half of their shortest bonds to their own crystal, and are bonded to the other: 1 Ga of AgGaTe₂ (from Te to P)."]}, "run_times": ["structure search with the learned potential PET-MAD and D3 (176 atoms): 256 s on 16 vCPUs (Intel Xeon).", "r²SCAN+rVV10 potentials and edges of a bulk crystal in our DFT code (8 atoms): 8 s on 16 vCPUs (AMD EPYC).", "HSE06 band edges of a bulk crystal in our DFT code (8 atoms): 13 s on 16 vCPUs (AMD EPYC).", "r²SCAN+rVV10 relaxation of a slab in our DFT code, 3 runs (80 to 176 atoms): 96 to 2,747 s each on 16 vCPUs (AMD EPYC, Intel Xeon).", "r²SCAN+rVV10 single point of a slab in our DFT code (176 atoms): 375 s on 60 vCPUs (AMD EPYC).", "r²SCAN+rVV10 single point of a slab in our DFT code, 2 runs (80 to 96 atoms): 165 to 236 s each on 16 vCPUs (AMD EPYC, Intel Xeon)."]}